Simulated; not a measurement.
{"material": "Fm-3m Pt(100) on Pnnm RuP₂(101)", "family": "metals on semiconductors and insulators", "design": {"substrate": "RuP2", "film": "Pt", "fit": 1}, "method": "One abrupt interface between two stoichiometric slabs in vacuum, at 0 K, with the film strained to the substrate. Indices are on the axes of each space group's standard setting. Each crystal was relaxed beforehand in r²SCAN+rVV10 in VASP. The learned potential PET-MAD ranked its faces and endings, and with D3 chose the arrangement, and but for magnetic metals and some other magnets set the film's thinning and inner displacements and each slab's far face, which DFT holds as they are. r²SCAN+rVV10 in our DFT code (PAW, 480 eV, dipole correction) relaxed up to 6 Å on each side of the interface, and the same atoms of each slab alone, for up to three pairs of endings. The values are those of the pair with the highest work of separation less the cost of its two cuts, which is the potential's less what the bare slabs gain in DFT. Band edges are those of the unstrained bulk crystals in HSE06, plus any spin–orbit shift from r²SCAN in VASP, lined up by the atoms' potentials in each slab's middle, and followed to the interface along any field there.", "check_against_measurements": {"summary": "The barriers were compared with published measurements on 249 pairs, whatever face was measured and with a pair's two barriers related by its measured gap, and were 0.45 eV off for electrons and 0.53 for holes (root mean square), with the largest misses on wide gaps. Their differences between two substrates under one metal beat predicting none, though for electrons only narrowly without the gaps of over 5 eV, but those between two metals on one substrate didn't: they were 0.44 eV off against 0.38, though 70% of those measured at 0.2 eV or more had the right sign. The works were compared with those of 62 pairs, mostly from liquid drops on ceramics or glass and then raised by 28% (the median by which the solid metals' calculated surface energies exceed their liquids' measured surface tensions), and were 0.76 J/m² too high on average, most of all on nitrides, SiC and diamond, and their differences were worse than predicting none (1.04 against 0.54 J/m²). The dipole is unchecked. Where two metals' barriers were calculated to differ by 0.65 eV or more, the measured difference was typically a third of that, so a ranking of metals is the calculation's, and may not hold in real contacts. The 25 electron barriers that were calculated at 0.6 eV or less, with 1.5 eV or more for holes, were 0.5 eV too low on average. About a fifth of the library was added after this comparison: most of its magnets, ordered alloys and semimetals, every crystal of over 24 atoms, and those with Pr, Nd or a noble gas. Eleven electron barriers with those metals, seven of them Cr's, were then 0.77 eV off, or 0.43 without Cr on BN, which was 2.2 eV too low. Three more were stopped unfinished.", "properties": {"electron barrier": {"bar": "missed, with an error in a change of substrate of 0.63 eV, against a bar of 0.40 and 1.31 for predicting no change", "least_change_taken_as_resolved": "0.65 eV"}, "hole barrier": {"bar": "missed, with an error in a change of substrate of 0.80 eV, against a bar of 0.40 and 1.71 for predicting no change", "least_change_taken_as_resolved": "0.8 eV"}}, "failed": {"a barrier's change between two metals on one substrate": "an error of 0.44 eV, against a bar of 0.40 and 0.38 for predicting no change", "work of separation": "an error in a change of 1.04 J/m², against a bar of 0.45 and 0.54 for predicting no change"}}, "known_limit": "Against measurements of liquid metals on crystals with a gap, this method's works of separation did worse than predicting no change. They are those of ideal, clean faces, and can be many times the measured ones, above all on diamond, SiC and nitrides.", "warnings": ["Nothing tests how far the two crystals would react in time, or whether this interface could be grown. Other faces, endings or oxygen contents can give very different values."], "caution": "Some of these results are doubtful; see the notes after them.", "substrate": {"formula": "RuP2", "space_group": "Pnnm", "lattice_lengths_A": [5.105, 5.891, 2.889], "face": "(101)", "cells_in_the_ending": 1, "outer_planes_before_relaxing": "P₂, Ru₂ at 0.4 Å, P₂ at 0.8 Å, P₂ at 2.5 Å", "on_the_relaxed_bare_face": "each element's outermost atom lies at a depth of 0.0 Å for P and 0.4 Å for Ru", "hse06_gap_eV": 1.05, "r2scan_rvv10_gap_without_spin_orbit_coupling_eV": 0.61, "spin_orbit_coupling_included": true, "bare_ionisation_energy_eV": 5.53, "bare_electron_affinity_eV": 4.49}, "film": {"formula": "Pt", "space_group": "Fm-3m", "lattice_lengths_A": [3.935, 3.935, 3.935], "face": "(100)", "cells_in_the_ending": 1, "outer_planes_before_relaxing": "Pt, Pt at 2.0 Å", "note": "The lattice lengths are the unstrained crystal's, and the bare levels the strained film's.", "bare_work_function_eV": 5.83}, "fit": "9 cells of Pt(100) on 2 of RuP₂(101), with [01-1] along [11-1], in 69.1 Å² and 162 atoms; the film is strained by −0.2% and −0.6% in the plane and +0.8% along its normal", "values": {"electron_barrier_eV": 0.63, "hole_barrier_eV": 0.41, "work_of_separation_J_per_m2": 3.77, "shortest_distance_across_A": 2.25, "interface_dipole_eV": 0.71}, "standard_errors": {"electron_barrier_eV": 0.2, "hole_barrier_eV": 0.2, "interface_dipole_eV": 0.2}, "definitions": {"electron_barrier_eV": "The substrate's conduction edge less the Fermi level.", "hole_barrier_eV": "The Fermi level less the substrate's valence edge.", "work_of_separation_J_per_m2": "The energy to part the interface into two relaxed slabs, with the film still strained.", "shortest_distance_across_A": "The shortest distance between an atom of the substrate and one of the film.", "interface_dipole_eV": "How far joining raises the film's levels against the substrate's, from where a common vacuum level puts them.", "standard_errors": "Rough allowances for tied endings, a field in a slab, charge in r²SCAN's bands or a semimetal's gap on the k-mesh. They aren't statistical, and leave out the method's own error."}, "search": ["the learned potential PET-MAD, with D3's dispersion, relaxed 32 placings, and has a work of separation of 3.70 J/m² for this one", "RuP₂ ends, before relaxing and in one cell of its face, in P₂, Ru₂ at 0.4 Å, P₂ at 0.8 Å, P₂ at 2.5 Å"], "other_endings": [], "bonding": "shortest distance across 2.25 Å (Pt–P, the film's atom first); contacts within 1.17 times their covalent radii and 0.7 Å of both atoms' shortest: Pt–P 13.0 per nm² at 2.25–2.68 Å, Pt–Ru 11.6 per nm² at 2.66–3.07 Å", "structure": {"cell_A": [[5.865, 5.891, 0.0], [-5.865, 5.891, 0.0], [0.0, 0.0, 46.08]], "symbols": "P P Ru Ru P P P P Ru Ru P P P P Ru Ru P P P P Ru Ru P P P P Ru Ru P P P P Ru Ru P P P P Ru Ru P P P P Ru Ru P P P P Ru Ru P P P P Ru Ru P P P P Ru Ru P P P P Ru Ru P P P P Ru Ru P P P P Ru Ru P P P P Ru Ru P P P P Ru Ru P P P P Ru Ru P P P P Ru Ru P P Pt Pt Pt Pt Pt Pt Pt Pt Pt Pt Pt Pt Pt Pt Pt Pt Pt Pt Pt Pt Pt Pt Pt Pt Pt Pt Pt Pt Pt Pt Pt Pt Pt Pt Pt Pt Pt Pt Pt Pt Pt Pt Pt Pt Pt Pt Pt Pt Pt Pt Pt Pt Pt Pt", "substrate_atoms": 108, "positions_from_the_learned_potential_A": [[-1.04, 9.61, 6.76], [1.89, 5.12, 6.76], [-0.27, 5.83, 7.17], [2.66, 3.01, 7.17], [0.47, 2.19, 7.28], [-2.46, 6.65, 7.27], [3.39, 3.68, 9.17], [0.46, 5.16, 9.17], [-1.76, 5.9, 9.59], [1.17, 2.94, 9.59], [-1.02, 8.09, 9.97], [-3.95, 6.64, 9.97], [1.95, 3.69, 11.67], [4.88, 5.15, 11.67], [-3.19, 5.89, 12.07], [-0.26, 8.84, 12.07], [-2.47, 8.09, 12.48], [0.46, 0.74, 12.48], [0.53, 3.69, 14.18], [3.46, 5.15, 14.18], [-4.62, 5.89, 14.59], [-1.68, 8.84, 14.59], [1.97, 2.2, 14.99], [-0.96, 6.64, 14.99], [-0.89, 9.58, 16.69], [2.04, 5.15, 16.69], [-0.17, 5.89, 17.1], [2.76, 2.95, 17.1], [0.55, 2.2, 17.51], [-2.39, 6.64, 17.51], [3.55, 3.69, 19.21], [0.62, 5.15, 19.21], [-1.6, 5.89, 19.62], [1.34, 2.95, 19.62], [-0.88, 8.09, 20.02], [-3.81, 6.64, 20.02], [2.13, 3.69, 21.72], [5.06, 5.15, 21.72], [-3.02, 5.89, 22.13], [-0.09, 8.84, 22.13], [-2.3, 8.09, 22.54], [0.63, 0.74, 22.54], [0.68, 3.68, 24.23], [3.63, 5.16, 24.25], [-4.47, 5.9, 24.65], [-1.52, 8.83, 24.6], [2.14, 2.21, 25.06], [-0.81, 6.62, 24.98], [-0.82, 9.63, 26.89], [2.11, 5.1, 26.72], [5.77, 5.91, 27.21], [2.88, 2.92, 27.08], [0.67, 2.32, 27.62], [-2.2, 6.63, 27.45], [-1.04, 3.72, 6.76], [-3.98, 5.12, 6.76], [5.6, 5.83, 7.17], [2.66, 8.9, 7.17], [0.47, 8.08, 7.28], [3.4, 6.65, 7.27], [-2.48, 3.68, 9.17], [0.46, 11.05, 9.17], [4.11, 5.9, 9.59], [1.17, 8.83, 9.59], [-1.02, 2.2, 9.97], [1.91, 6.64, 9.97], [1.95, 9.58, 11.67], [-0.98, 5.15, 11.67], [2.67, 5.89, 12.07], [-0.26, 2.95, 12.07], [3.39, 8.09, 12.48], [0.46, 6.64, 12.48], [0.53, 9.58, 14.18], [-2.4, 5.15, 14.18], [1.25, 5.89, 14.59], [-1.68, 2.95, 14.59], [1.97, 8.09, 14.99], [4.9, 6.64, 14.99], [-0.89, 3.69, 16.69], [-3.83, 5.15, 16.69], [5.69, 5.89, 17.1], [2.76, 8.84, 17.1], [0.55, 8.09, 17.51], [3.48, 6.64, 17.51], [-2.32, 3.69, 19.21], [0.62, 11.04, 19.21], [4.27, 5.89, 19.62], [1.34, 8.84, 19.62], [-0.88, 2.2, 20.02], [2.06, 6.64, 20.02], [2.13, 9.58, 21.72], [-0.81, 5.15, 21.72], [2.85, 5.89, 22.13], [-0.09, 2.95, 22.13], [3.57, 8.09, 22.54], [0.63, 6.64, 22.54], [0.68, 9.59, 24.24], [-2.27, 5.14, 24.23], [1.42, 5.88, 24.57], [-1.52, 2.94, 24.63], [2.13, 8.1, 25.02], [5.08, 6.62, 25.14], [-0.84, 3.73, 26.84], [-3.74, 5.1, 27.02], [-0.06, 5.92, 26.97], [2.87, 8.77, 27.07], [0.67, 8.08, 27.48], [3.52, 6.59, 27.51], [1.76, 5.54, 39.32], [-0.19, 5.54, 37.4], [1.76, 5.54, 35.42], [-0.19, 5.55, 33.44], [1.77, 5.56, 31.44], [-0.22, 5.55, 29.57], [3.72, 7.5, 39.32], [1.76, 7.5, 37.4], [3.72, 7.51, 35.42], [1.76, 7.51, 33.45], [3.71, 7.51, 31.5], [1.82, 7.51, 29.4], [-0.19, 3.58, 39.32], [-2.15, 3.58, 37.4], [-0.19, 3.58, 35.42], [-2.15, 3.58, 33.46], [-0.18, 3.58, 31.49], [-2.08, 3.6, 29.5], [-2.15, 9.47, 39.32], [1.76, 3.58, 37.4], [-2.15, 9.47, 35.42], [1.76, 3.59, 33.46], [-2.16, 9.47, 31.46], [1.7, 3.64, 29.43], [-0.19, 11.43, 39.32], [3.72, 5.54, 37.4], [-0.19, 11.43, 35.42], [3.71, 5.54, 33.44], [-0.17, 11.38, 31.46], [3.73, 5.51, 29.49], [-4.1, 7.5, 39.32], [-0.19, 1.61, 37.4], [-4.1, 7.51, 35.42], [-0.19, 1.61, 33.46], [-4.11, 7.49, 31.51], [-0.21, 1.58, 29.56], [-0.19, 7.5, 39.32], [-2.15, 7.5, 37.4], [-0.19, 7.51, 35.42], [-2.15, 7.5, 33.45], [-0.19, 7.54, 31.44], [-2.22, 7.51, 29.51], [1.76, 9.47, 39.32], [-0.19, 9.47, 37.4], [1.76, 9.47, 35.42], [-0.2, 9.45, 33.43], [1.75, 9.46, 31.44], [-0.26, 9.45, 29.3], [-2.15, 5.54, 39.32], [-4.1, 5.54, 37.4], [-2.15, 5.54, 35.42], [-4.11, 5.53, 33.45], [-2.19, 5.54, 31.48], [-4.1, 5.45, 29.36]], "relaxed_positions_A": [[-1.04, 9.61, 6.76], [1.89, 5.12, 6.76], [-0.27, 5.83, 7.17], [2.66, 3.01, 7.17], [0.47, 2.19, 7.28], [-2.46, 6.65, 7.27], [3.39, 3.68, 9.17], [0.46, 5.16, 9.17], [-1.76, 5.9, 9.59], [1.17, 2.94, 9.59], [-1.02, 8.09, 9.97], [-3.95, 6.64, 9.97], [1.95, 3.69, 11.67], [4.88, 5.15, 11.67], [-3.19, 5.89, 12.07], [-0.26, 8.84, 12.07], [-2.47, 8.09, 12.48], [0.46, 0.74, 12.48], [0.53, 3.69, 14.18], [3.46, 5.15, 14.18], [-4.62, 5.89, 14.59], [-1.68, 8.84, 14.59], [1.97, 2.2, 14.99], [-0.96, 6.64, 14.99], [-0.89, 9.58, 16.69], [2.04, 5.15, 16.69], [-0.17, 5.89, 17.1], [2.76, 2.95, 17.1], [0.55, 2.2, 17.51], [-2.39, 6.64, 17.51], [3.55, 3.69, 19.21], [0.62, 5.15, 19.21], [-1.6, 5.89, 19.62], [1.34, 2.95, 19.62], [-0.88, 8.09, 20.02], [-3.81, 6.64, 20.02], [2.13, 3.69, 21.72], [5.06, 5.15, 21.72], [-3.02, 5.89, 22.13], [-0.09, 8.84, 22.13], [-2.3, 8.09, 22.54], [0.63, 0.74, 22.54], [0.69, 3.69, 24.23], [3.63, 5.16, 24.25], [-4.46, 5.89, 24.67], [-1.51, 8.85, 24.62], [2.15, 2.2, 25.05], [-0.79, 6.63, 24.98], [-0.81, 9.64, 26.8], [2.13, 5.12, 26.72], [5.77, 5.9, 27.3], [2.9, 2.92, 27.1], [0.7, 2.34, 27.63], [-2.2, 6.65, 27.42], [-1.04, 3.72, 6.76], [-3.98, 5.12, 6.76], [5.6, 5.83, 7.17], [2.66, 8.9, 7.17], [0.47, 8.08, 7.28], [3.4, 6.65, 7.27], [-2.48, 3.68, 9.17], [0.46, 11.05, 9.17], [4.11, 5.9, 9.59], [1.17, 8.83, 9.59], [-1.02, 2.2, 9.97], [1.91, 6.64, 9.97], [1.95, 9.58, 11.67], [-0.98, 5.15, 11.67], [2.67, 5.89, 12.07], [-0.26, 2.95, 12.07], [3.39, 8.09, 12.48], [0.46, 6.64, 12.48], [0.53, 9.58, 14.18], [-2.4, 5.15, 14.18], [1.25, 5.89, 14.59], [-1.68, 2.95, 14.59], [1.97, 8.09, 14.99], [4.9, 6.64, 14.99], [-0.89, 3.69, 16.69], [-3.83, 5.15, 16.69], [5.69, 5.89, 17.1], [2.76, 8.84, 17.1], [0.55, 8.09, 17.51], [3.48, 6.64, 17.51], [-2.32, 3.69, 19.21], [0.62, 11.04, 19.21], [4.27, 5.89, 19.62], [1.34, 8.84, 19.62], [-0.88, 2.2, 20.02], [2.06, 6.64, 20.02], [2.13, 9.58, 21.72], [-0.81, 5.15, 21.72], [2.85, 5.89, 22.13], [-0.09, 2.95, 22.13], [3.57, 8.09, 22.54], [0.63, 6.64, 22.54], [0.69, 9.59, 24.24], [-2.25, 5.13, 24.23], [1.42, 5.88, 24.6], [-1.51, 2.94, 24.66], [2.14, 8.09, 25.03], [5.09, 6.63, 25.12], [-0.8, 3.73, 26.8], [-3.71, 5.11, 26.94], [-0.04, 5.92, 27.01], [2.89, 8.78, 27.1], [0.67, 8.11, 27.47], [3.53, 6.59, 27.53], [1.78, 5.51, 39.34], [-0.17, 5.51, 37.42], [1.78, 5.52, 35.45], [-0.18, 5.53, 33.45], [1.81, 5.54, 31.5], [-0.2, 5.52, 29.63], [3.74, 7.48, 39.34], [1.78, 7.48, 37.42], [3.74, 7.48, 35.45], [1.78, 7.48, 33.49], [3.74, 7.49, 31.55], [1.82, 7.49, 29.4], [-0.17, 3.55, 39.34], [-2.13, 3.55, 37.42], [-0.17, 3.55, 35.45], [-2.12, 3.56, 33.48], [-0.13, 3.53, 31.56], [-2.03, 3.58, 29.57], [-2.13, 9.44, 39.34], [1.78, 3.55, 37.42], [-2.13, 9.44, 35.45], [1.8, 3.57, 33.49], [-2.13, 9.43, 31.47], [1.73, 3.66, 29.43], [-0.17, 11.41, 39.34], [3.74, 5.51, 37.42], [-0.17, 11.41, 35.45], [3.75, 5.51, 33.48], [-0.13, 11.35, 31.49], [3.76, 5.51, 29.53], [-4.08, 7.48, 39.34], [-0.17, 1.59, 37.42], [-4.08, 7.48, 35.45], [-0.17, 1.58, 33.51], [-4.09, 7.46, 31.54], [-0.17, 1.58, 29.6], [-0.17, 7.48, 39.34], [-2.13, 7.48, 37.42], [-0.17, 7.48, 35.45], [-2.12, 7.48, 33.48], [-0.16, 7.53, 31.47], [-2.2, 7.43, 29.53], [1.78, 9.44, 39.34], [-0.17, 9.44, 37.42], [1.78, 9.44, 35.45], [-0.18, 9.43, 33.48], [1.76, 9.43, 31.46], [-0.27, 9.43, 29.27], [-2.13, 5.51, 39.34], [-4.08, 5.51, 37.42], [-2.13, 5.52, 35.45], [-4.09, 5.5, 33.51], [-2.2, 5.53, 31.52], [-4.07, 5.38, 29.33]], "largest_force_eV_per_A": 0.031}, "notes_on_the_results": {"warnings": ["Alone, the slab of RuP₂ carries a field, by which its bare levels were moved 0.12 eV.", "Alone, the slab of RuP₂ has states deep in its gap, as a face that isn't fully reconstructed does. Its bare levels, the dipole and the work may therefore be far from a real surface's, and so may the line-up where the crystals hardly bond.", "The Fermi level has reached r²SCAN's own valence band, whose carriers hold it back, so the barriers are less sure. The edges are read just behind the relaxed atoms."]}, "run_times": ["structure search with the learned potential PET-MAD and D3 (162 atoms): 248 s on 16 vCPUs (AMD EPYC).", "r²SCAN+rVV10 potentials and edges of a bulk crystal in our DFT code (6 atoms): 6 s on 16 vCPUs (AMD EPYC).", "HSE06 band edges of a bulk crystal in our DFT code (6 atoms): 5 s on 16 vCPUs (AMD EPYC).", "r²SCAN+rVV10 relaxation of a slab in our DFT code, 3 runs (54 to 162 atoms): 47 to 569 s each on 16 vCPUs (AMD EPYC, Intel Xeon).", "r²SCAN+rVV10 single point of a slab in our DFT code, 3 runs (54 to 162 atoms): 88 to 454 s each on 16 vCPUs (AMD EPYC)."]}